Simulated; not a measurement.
{"formula": "Ta6PdAu", "space_group": "Pm-3", "property": "Bader charges", "method": {"name": "r²SCAN, with Bader's analysis of the density", "program": "our DFT code", "known_error": "In our tests on over 100 crystals, our DFT code's and VASP's mean charges of an element differed by 0.01 e in the median, and by about 0.3 e at most, in perchlorates, where our DFT code's match a calculation with all the electrons."}, "notes": ["A Bader charge is not an oxidation state: in a salt it's usually smaller, and in an alloy it also counts how the atoms share the space.", "Our own script averages the atoms' charges, and gives any maximum of the density on a bond between two like atoms of a non-metal or metalloid to those atoms.", "Electrons between the atoms, as in an electride, count as an atom's unless the density has a maximum there.", "The values leave out spin–orbit coupling."], "values": {"mean_charges_e": {"Ta": 0.56, "Pd": -1.53, "Au": -1.85}, "mean_basin_volumes_Å3": {"Ta": 16.3, "Pd": 19.9, "Au": 22.1}}, "structure": {"cell": {"a": 5.188}, "sites": [["Ta", "6f", 0.2486, 0, 0.5], ["Pd", "1a", 0, 0, 0], ["Au", "1b", 0.5, 0.5, 0.5]], "relaxed_in": "r²SCAN", "starting_structure": "a guess, made by putting other elements into a structure that a learned potential had relaxed, and scaling its cell"}, "ground_state": {"method": "r²SCAN", "program": "our DFT code", "energy_above_hull_meV_per_atom": 54, "magnetic_order": "none"}, "run_times": {"this_property": ["Our DFT code, r²SCAN single point with Bader charges (8 atoms, 686 k-points): 20 s on 4 vCPUs (AMD EPYC)."]}}